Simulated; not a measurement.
{"series": "Thermal ALD on HfSi(210) from Hf(N(CH3)2)3Cp", "what_changes": "the co-reactant", "about": "These values are gathered from the members' own records, and the series may have further members that aren't given here. A pair of members is compared in the methods that have both. The methods disagree on it if two put it in opposite orders, each by more than any stated margin, and it's otherwise too close to tell if one is within that margin. Signs are counted likewise. A percentage is null where the mean size is within the margin. Agreement between methods doesn't show that they're right.", "quantities": [{"quantity": "the lowest temperature at which the film grows, limited or not, in K", "methods_and_checks": ["Our own mean-field simulations of thermal ALD on one face of the film, every 25 °C from 50 to 650 °C, with rate constants from plane-wave DFT: rev-vdW-DF2's structures and vibrations, and each functional's single points. Doses are 10 Pa of the precursor for 2 s and 100 Pa of each co-reactant for 10 s. optB88-vdW is close kin to rev-vdW-DF2, and RPBE has no dispersion, which can give a molecule a false barrier to landing. The model has only the film's own surface and buries free carbon only where a quantity says so, so it can miss the decomposition that ends a real window. It assumes that by-products never return, so that an uphill cycle can run, that a dose of Si or B limits itself, and that just one layer of a compound film can react in a cycle, and mixes freely. It also assumes that H and a co-reactant's own species don't crowd the precursor's, though in DFT's layers they do. Many windows rest on that, so a note gives rev-vdW-DF2's value with shared crowding where it differs. Each cycle has its own list of steps, whose choice can change a carbon-bearing precursor's growth hundreds of times, and decide whether there is any. A full layer can jam, since a step's products need their whole size in it, which can give a false lack of growth. Growth can be very sensitive to those sizes: making one residue 7% smaller cut one cycle's a hundredfold, and giving fragments that differ only in H their own sizes, in place of one, moved some onsets by over 200 K, in several functionals alike. Growth counts as the film's where it's near its composition, the precursor doesn't go on depositing with its residues, and no one foreign solid stays favoured, with over one atom a nm² of its foreign elements on the face, through all the doses (in unlimited growth, the precursor's) of the last cycle, or of most of the last ones where they swing. One usually is after some dose, so a real film may be impure. Growth doesn't count as self-limited where a longer dose of the precursor, or of a co-reactant with Al or Zn, was found to raise the deposit steeply, to several layers. All four functionals put every checked deposition from a halide, a carbonyl or RuO4 too far uphill, by about half of its enthalpy's mean size, so a lack of growth, or etching, may be false even where they agree. This model missed our pass mark against published processes (70% of each outcome right, and temperatures within 50 K, better than guessing their median and 75% in order). So did an earlier version, whose cases guided its changes. It ran at its own doses, on flat faces, and is fitted to no case, but wasn't built blind to any. Growth counted, self-limited or not, at any temperature that the paper tried, unless one foreign solid stayed favoured. The figures are rev-vdW-DF2's. Its new cases are too few for a pass. Of 6 processes that grew the metal, it grew it in 3, but all of those are just old cases with one more dose. In 6 that grew an oxide or a nitride, it grew no metal, but nothing else either. For 7 precursors, its temperatures of decomposition were a mean 219 K from the published ones (42% of the absolute temperature; +162 K with its sign), or 120 K (23%; +40 K) if their carbon can become graphite, against 85 K for guessing their median. Many of the published ones are only upper bounds, and one is disputed. On the old cases, which are no test of the changes, it grew the metal in 19 of the 24 that did (RPBE in 4, and rev-vdW-DF2 in 2 if every adsorbate crowds every other), and wrongly in 3 of the 11 that didn't. It was off by 78 K (16%; +58 K) in 18 lowest reported temperatures of growth, against 47 K for guessing, and by 267 K (50%; +255 K) in 8 of decomposition, or 126 K (24%; +37 K) with graphite, against 86 K. Temperatures outside 50 to 650 °C count as those ends, and without graphite 9 of the 15 precursors didn't decompose below 650 °C. Most of the processes that grew the metal burn the ligands of Ru, Rh or Ir, and none confirms the model's growth from a chloride, or of a silicide or an aluminide. The model also missed our pass mark on published processes for Co, Cu, Ni, Pt, W and four nitrides, with no silicide or aluminide among them. They were listed beforehand, but the model was then changed after runs on closely related cycles, and a few weren't calculated. In rev-vdW-DF2 it grew the metal in 13 of 15 that did (7 if every adsorbate crowds every other, and 4 in RPBE), though two of those were only a Cu precursor's own decomposition. The count stayed at 13 until more of nitrogen's steps were added, which made it 14, but that came after these results had been seen, so the gain is no test. It grew the metal in just 2 of 12 more that had been set aside as poorer tests. It grew a conducting nitride in 2 of 10 that did, and only from 450 °C. Of 28 that gave an oxide, another nitride or nothing, it wrongly grew the conductor in 11 (4 with that crowding), and nothing in 14. With O₂ or O₃ as the only co-reactant, all 12 processes of Co, Cu, Ni and W really gave oxides, but it gave the metal in 7. It was off by a mean 122 K (23% of the absolute temperature; +89 K with its sign) in 11 lowest reported temperatures of growth, most of all on the nitrides, against 79 K for guessing their median. In 11 temperatures of decomposition, many only bounds and none on Cu or Ni, it was off by 264 K (51%; +264 K), or 135 K (26%; +84 K) with graphite, against 66 K. Those figures count as 650 °C the 2 that didn't grow below that, and the 7 that didn't decompose (1 with graphite)."], "members": [{"member": "Si2Cl6 and then H2", "note": "None up to 923 K in rev-vdW-DF2, r²SCAN+rVV10, optB88-vdW and RPBE. The precursor's carbon has no sink in the model's main runs, so any that stays shuts the face, and limits the growth by assumption. A lack of deposition by the precursor alone, or a window's upper end, is therefore no sign that it's stable. In the other limit, if its carbon can also become graphite with no barrier, which may be too easy, the precursor alone first goes on depositing at 575 °C in rev-vdW-DF2. Only bare C atoms and chains become graphite, so any other fragments can jam the face, and delay that by over 100 K. "}, {"member": "Si2H6", "note": "None up to 923 K in rev-vdW-DF2, r²SCAN+rVV10, optB88-vdW and RPBE. The precursor's carbon has no sink in the model's main runs, so any that stays shuts the face, and limits the growth by assumption. A lack of deposition by the precursor alone, or a window's upper end, is therefore no sign that it's stable. In the other limit, if its carbon can also become graphite with no barrier, which may be too easy, the precursor alone first goes on depositing at 575 °C in rev-vdW-DF2. Only bare C atoms and chains become graphite, so any other fragments can jam the face, and delay that by over 100 K."}, {"member": "Si3H8", "note": "None up to 923 K in rev-vdW-DF2, r²SCAN+rVV10, optB88-vdW and RPBE. The precursor's carbon has no sink in the model's main runs, so any that stays shuts the face, and limits the growth by assumption. A lack of deposition by the precursor alone, or a window's upper end, is therefore no sign that it's stable. In the other limit, if its carbon can also become graphite with no barrier, which may be too easy, the precursor alone first goes on depositing at 575 °C in rev-vdW-DF2. Only bare C atoms and chains become graphite, so any other fragments can jam the face, and delay that by over 100 K."}, {"member": "SiCl4 and then H2", "note": "None up to 923 K in RPBE. The cycles already deposit from 748 K in rev-vdW-DF2 (solid HfC), 848 K in r²SCAN+rVV10 (solid HfC) and 698 K in optB88-vdW (solid HfC), and only the favouring of that solid keeps this from counting. How much of it would form wasn't calculated. At 575 °C in rev-vdW-DF2; 550 to 575 °C in optB88-vdW the deposit's ratio of Si to Hf is over an eighth off 1, so some or all of it is another silicide or the metal, though it counts as HfSi. The precursor's carbon has no sink in the model's main runs, so any that stays shuts the face, and limits the growth by assumption. A lack of deposition by the precursor alone, or a window's upper end, is therefore no sign that it's stable. In the other limit, if its carbon can also become graphite with no barrier, which may be too easy, the precursor alone first goes on depositing at 575 °C in rev-vdW-DF2. Only bare C atoms and chains become graphite, so any other fragments can jam the face, and delay that by over 100 K. In rev-vdW-DF2 at 400 °C a dose converts or removes nearly all of the main solid in the one layer within reach, so with a deeper reach it might go on.", "rev-vdW-DF2": 823.0, "r²SCAN+rVV10": 923.0, "optB88-vdW": 823.0}, {"member": "SiH2Cl2", "note": "None up to 923 K in rev-vdW-DF2, r²SCAN+rVV10, optB88-vdW and RPBE. The precursor's carbon has no sink in the model's main runs, so any that stays shuts the face, and limits the growth by assumption. A lack of deposition by the precursor alone, or a window's upper end, is therefore no sign that it's stable. In the other limit, if its carbon can also become graphite with no barrier, which may be too easy, the precursor alone first goes on depositing at 575 °C in rev-vdW-DF2. Only bare C atoms and chains become graphite, so any other fragments can jam the face, and delay that by over 100 K."}, {"member": "SiH2I2", "note": "None up to 923 K in rev-vdW-DF2, r²SCAN+rVV10, optB88-vdW and RPBE. The precursor's carbon has no sink in the model's main runs, so any that stays shuts the face, and limits the growth by assumption. A lack of deposition by the precursor alone, or a window's upper end, is therefore no sign that it's stable. In the other limit, if its carbon can also become graphite with no barrier, which may be too easy, the precursor alone first goes on depositing at 575 °C in rev-vdW-DF2. Only bare C atoms and chains become graphite, so any other fragments can jam the face, and delay that by over 100 K."}, {"member": "SiH3CH3", "note": "None up to 923 K in rev-vdW-DF2, r²SCAN+rVV10, optB88-vdW and RPBE. The precursor's carbon has no sink in the model's main runs, so any that stays shuts the face, and limits the growth by assumption. A lack of deposition by the precursor alone, or a window's upper end, is therefore no sign that it's stable. In the other limit, if its carbon can also become graphite with no barrier, which may be too easy, the precursor alone first goes on depositing at 575 °C in rev-vdW-DF2. Only bare C atoms and chains become graphite, so any other fragments can jam the face, and delay that by over 100 K."}, {"member": "SiH3Cl", "note": "None up to 923 K in rev-vdW-DF2, r²SCAN+rVV10, optB88-vdW and RPBE. The precursor's carbon has no sink in the model's main runs, so any that stays shuts the face, and limits the growth by assumption. A lack of deposition by the precursor alone, or a window's upper end, is therefore no sign that it's stable. In the other limit, if its carbon can also become graphite with no barrier, which may be too easy, the precursor alone first goes on depositing at 575 °C in rev-vdW-DF2. Only bare C atoms and chains become graphite, so any other fragments can jam the face, and delay that by over 100 K."}, {"member": "SiH3N(CH3)2", "note": "None up to 923 K in rev-vdW-DF2, r²SCAN+rVV10, optB88-vdW and RPBE. The precursor's carbon has no sink in the model's main runs, so any that stays shuts the face, and limits the growth by assumption. A lack of deposition by the precursor alone, or a window's upper end, is therefore no sign that it's stable. In the other limit, if its carbon can also become graphite with no barrier, which may be too easy, the precursor alone first goes on depositing at 575 °C in rev-vdW-DF2. Only bare C atoms and chains become graphite, so any other fragments can jam the face, and delay that by over 100 K."}, {"member": "SiH4", "note": "None up to 923 K in rev-vdW-DF2, r²SCAN+rVV10, optB88-vdW and RPBE. The precursor's carbon has no sink in the model's main runs, so any that stays shuts the face, and limits the growth by assumption. A lack of deposition by the precursor alone, or a window's upper end, is therefore no sign that it's stable. In the other limit, if its carbon can also become graphite with no barrier, which may be too easy, the precursor alone first goes on depositing at 575 °C in rev-vdW-DF2. Only bare C atoms and chains become graphite, so any other fragments can jam the face, and delay that by over 100 K."}, {"member": "SiH4 and then H2", "note": "None up to 923 K in rev-vdW-DF2, r²SCAN+rVV10, optB88-vdW and RPBE. The precursor's carbon has no sink in the model's main runs, so any that stays shuts the face, and limits the growth by assumption. A lack of deposition by the precursor alone, or a window's upper end, is therefore no sign that it's stable. In the other limit, if its carbon can also become graphite with no barrier, which may be too easy, the precursor alone first goes on depositing at 575 °C in rev-vdW-DF2. Only bare C atoms and chains become graphite, so any other fragments can jam the face, and delay that by over 100 K."}, {"member": "SiHCl3 and then H2", "note": "None up to 923 K in RPBE. The cycles already deposit from 723 K in rev-vdW-DF2 (solid HfC), 823 K in r²SCAN+rVV10 (solid HfC) and 698 K in optB88-vdW (solid HfC), and only the favouring of that solid keeps this from counting. How much of it would form wasn't calculated. At 550 to 600 °C in rev-vdW-DF2; 650 °C in r²SCAN+rVV10; 550 °C in optB88-vdW the deposit's ratio of Si to Hf is over an eighth off 1, so some or all of it is another silicide or the metal, though it counts as HfSi. The precursor's carbon has no sink in the model's main runs, so any that stays shuts the face, and limits the growth by assumption. A lack of deposition by the precursor alone, or a window's upper end, is therefore no sign that it's stable. In the other limit, if its carbon can also become graphite with no barrier, which may be too easy, the precursor alone first goes on depositing at 575 °C in rev-vdW-DF2. Only bare C atoms and chains become graphite, so any other fragments can jam the face, and delay that by over 100 K. ", "rev-vdW-DF2": 823.0, "r²SCAN+rVV10": 923.0, "optB88-vdW": 823.0}], "agreement": {"margin": 25.0, "all methods": {"on_each_member's_sign": {"agree": 2, "disagree": 0}, "on_each_pair's_order": {"agree": 0, "disagree": 0, "too_close_to_tell": 1}}, "r²SCAN+rVV10 against rev-vdW-DF2": {"on_each_member's_sign": {"agree": 2, "disagree": 0}, "on_each_pair's_order": {"agree": 0, "disagree": 0, "too_close_to_tell": 1}, "mean_difference": 100.0, "mean_absolute_difference_as_percent_of_the_mean_size": 12.2, "mean_absolute_difference_in_changes_between_members_as_percent_of_their_mean_size": null}, "optB88-vdW against rev-vdW-DF2": {"on_each_member's_sign": {"agree": 2, "disagree": 0}, "on_each_pair's_order": {"agree": 0, "disagree": 0, "too_close_to_tell": 1}, "mean_difference": 0.0, "mean_absolute_difference_as_percent_of_the_mean_size": 0.0, "mean_absolute_difference_in_changes_between_members_as_percent_of_their_mean_size": null}}}, {"quantity": "the width of the film's window of self-limited growth up to 400 °C, in K (25 for each temperature in it)", "methods_and_checks": ["Our own mean-field simulations of thermal ALD on one face of the film, every 25 °C from 50 to 650 °C, with rate constants from plane-wave DFT: rev-vdW-DF2's structures and vibrations, and each functional's single points. Doses are 10 Pa of the precursor for 2 s and 100 Pa of each co-reactant for 10 s. optB88-vdW is close kin to rev-vdW-DF2, and RPBE has no dispersion, which can give a molecule a false barrier to landing. The model has only the film's own surface and buries free carbon only where a quantity says so, so it can miss the decomposition that ends a real window. It assumes that by-products never return, so that an uphill cycle can run, that a dose of Si or B limits itself, and that just one layer of a compound film can react in a cycle, and mixes freely. It also assumes that H and a co-reactant's own species don't crowd the precursor's, though in DFT's layers they do. Many windows rest on that, so a note gives rev-vdW-DF2's value with shared crowding where it differs. Each cycle has its own list of steps, whose choice can change a carbon-bearing precursor's growth hundreds of times, and decide whether there is any. A full layer can jam, since a step's products need their whole size in it, which can give a false lack of growth. Growth can be very sensitive to those sizes: making one residue 7% smaller cut one cycle's a hundredfold, and giving fragments that differ only in H their own sizes, in place of one, moved some onsets by over 200 K, in several functionals alike. Growth counts as the film's where it's near its composition, the precursor doesn't go on depositing with its residues, and no one foreign solid stays favoured, with over one atom a nm² of its foreign elements on the face, through all the doses (in unlimited growth, the precursor's) of the last cycle, or of most of the last ones where they swing. One usually is after some dose, so a real film may be impure. Growth doesn't count as self-limited where a longer dose of the precursor, or of a co-reactant with Al or Zn, was found to raise the deposit steeply, to several layers. All four functionals put every checked deposition from a halide, a carbonyl or RuO4 too far uphill, by about half of its enthalpy's mean size, so a lack of growth, or etching, may be false even where they agree. This model missed our pass mark against published processes (70% of each outcome right, and temperatures within 50 K, better than guessing their median and 75% in order). So did an earlier version, whose cases guided its changes. It ran at its own doses, on flat faces, and is fitted to no case, but wasn't built blind to any. Growth counted, self-limited or not, at any temperature that the paper tried, unless one foreign solid stayed favoured. The figures are rev-vdW-DF2's. Its new cases are too few for a pass. Of 6 processes that grew the metal, it grew it in 3, but all of those are just old cases with one more dose. In 6 that grew an oxide or a nitride, it grew no metal, but nothing else either. For 7 precursors, its temperatures of decomposition were a mean 219 K from the published ones (42% of the absolute temperature; +162 K with its sign), or 120 K (23%; +40 K) if their carbon can become graphite, against 85 K for guessing their median. Many of the published ones are only upper bounds, and one is disputed. On the old cases, which are no test of the changes, it grew the metal in 19 of the 24 that did (RPBE in 4, and rev-vdW-DF2 in 2 if every adsorbate crowds every other), and wrongly in 3 of the 11 that didn't. It was off by 78 K (16%; +58 K) in 18 lowest reported temperatures of growth, against 47 K for guessing, and by 267 K (50%; +255 K) in 8 of decomposition, or 126 K (24%; +37 K) with graphite, against 86 K. Temperatures outside 50 to 650 °C count as those ends, and without graphite 9 of the 15 precursors didn't decompose below 650 °C. Most of the processes that grew the metal burn the ligands of Ru, Rh or Ir, and none confirms the model's growth from a chloride, or of a silicide or an aluminide. The model also missed our pass mark on published processes for Co, Cu, Ni, Pt, W and four nitrides, with no silicide or aluminide among them. They were listed beforehand, but the model was then changed after runs on closely related cycles, and a few weren't calculated. In rev-vdW-DF2 it grew the metal in 13 of 15 that did (7 if every adsorbate crowds every other, and 4 in RPBE), though two of those were only a Cu precursor's own decomposition. The count stayed at 13 until more of nitrogen's steps were added, which made it 14, but that came after these results had been seen, so the gain is no test. It grew the metal in just 2 of 12 more that had been set aside as poorer tests. It grew a conducting nitride in 2 of 10 that did, and only from 450 °C. Of 28 that gave an oxide, another nitride or nothing, it wrongly grew the conductor in 11 (4 with that crowding), and nothing in 14. With O₂ or O₃ as the only co-reactant, all 12 processes of Co, Cu, Ni and W really gave oxides, but it gave the metal in 7. It was off by a mean 122 K (23% of the absolute temperature; +89 K with its sign) in 11 lowest reported temperatures of growth, most of all on the nitrides, against 79 K for guessing their median. In 11 temperatures of decomposition, many only bounds and none on Cu or Ni, it was off by 264 K (51%; +264 K), or 135 K (26%; +84 K) with graphite, against 66 K. Those figures count as 650 °C the 2 that didn't grow below that, and the 7 that didn't decompose (1 with graphite)."], "members": [{"member": "Si2Cl6 and then H2", "note": "The precursor's carbon has no sink in the model's main runs, so any that stays shuts the face, and limits the growth by assumption. A lack of deposition by the precursor alone, or a window's upper end, is therefore no sign that it's stable. In the other limit, if its carbon can also become graphite with no barrier, which may be too easy, the precursor alone first goes on depositing at 575 °C in rev-vdW-DF2. Only bare C atoms and chains become graphite, so any other fragments can jam the face, and delay that by over 100 K. ", "rev-vdW-DF2": 0.0, "r²SCAN+rVV10": 0.0, "optB88-vdW": 0.0, "RPBE": 0.0}, {"member": "Si2H6", "note": "The precursor's carbon has no sink in the model's main runs, so any that stays shuts the face, and limits the growth by assumption. A lack of deposition by the precursor alone, or a window's upper end, is therefore no sign that it's stable. In the other limit, if its carbon can also become graphite with no barrier, which may be too easy, the precursor alone first goes on depositing at 575 °C in rev-vdW-DF2. Only bare C atoms and chains become graphite, so any other fragments can jam the face, and delay that by over 100 K.", "rev-vdW-DF2": 0.0, "r²SCAN+rVV10": 0.0, "optB88-vdW": 0.0, "RPBE": 0.0}, {"member": "Si3H8", "note": "The precursor's carbon has no sink in the model's main runs, so any that stays shuts the face, and limits the growth by assumption. A lack of deposition by the precursor alone, or a window's upper end, is therefore no sign that it's stable. In the other limit, if its carbon can also become graphite with no barrier, which may be too easy, the precursor alone first goes on depositing at 575 °C in rev-vdW-DF2. Only bare C atoms and chains become graphite, so any other fragments can jam the face, and delay that by over 100 K.", "rev-vdW-DF2": 0.0, "r²SCAN+rVV10": 0.0, "optB88-vdW": 0.0, "RPBE": 0.0}, {"member": "SiCl4 and then H2", "note": "At 575 °C in rev-vdW-DF2; 550 to 575 °C in optB88-vdW the deposit's ratio of Si to Hf is over an eighth off 1, so some or all of it is another silicide or the metal, though it counts as HfSi. The precursor's carbon has no sink in the model's main runs, so any that stays shuts the face, and limits the growth by assumption. A lack of deposition by the precursor alone, or a window's upper end, is therefore no sign that it's stable. In the other limit, if its carbon can also become graphite with no barrier, which may be too easy, the precursor alone first goes on depositing at 575 °C in rev-vdW-DF2. Only bare C atoms and chains become graphite, so any other fragments can jam the face, and delay that by over 100 K. In rev-vdW-DF2 at 400 °C a dose converts or removes nearly all of the main solid in the one layer within reach, so with a deeper reach it might go on.", "rev-vdW-DF2": 0.0, "r²SCAN+rVV10": 0.0, "optB88-vdW": 0.0, "RPBE": 0.0}, {"member": "SiH2Cl2", "note": "The precursor's carbon has no sink in the model's main runs, so any that stays shuts the face, and limits the growth by assumption. A lack of deposition by the precursor alone, or a window's upper end, is therefore no sign that it's stable. In the other limit, if its carbon can also become graphite with no barrier, which may be too easy, the precursor alone first goes on depositing at 575 °C in rev-vdW-DF2. Only bare C atoms and chains become graphite, so any other fragments can jam the face, and delay that by over 100 K.", "rev-vdW-DF2": 0.0, "r²SCAN+rVV10": 0.0, "optB88-vdW": 0.0, "RPBE": 0.0}, {"member": "SiH2I2", "note": "The precursor's carbon has no sink in the model's main runs, so any that stays shuts the face, and limits the growth by assumption. A lack of deposition by the precursor alone, or a window's upper end, is therefore no sign that it's stable. In the other limit, if its carbon can also become graphite with no barrier, which may be too easy, the precursor alone first goes on depositing at 575 °C in rev-vdW-DF2. Only bare C atoms and chains become graphite, so any other fragments can jam the face, and delay that by over 100 K.", "rev-vdW-DF2": 0.0, "r²SCAN+rVV10": 0.0, "optB88-vdW": 0.0, "RPBE": 0.0}, {"member": "SiH3CH3", "note": "The precursor's carbon has no sink in the model's main runs, so any that stays shuts the face, and limits the growth by assumption. A lack of deposition by the precursor alone, or a window's upper end, is therefore no sign that it's stable. In the other limit, if its carbon can also become graphite with no barrier, which may be too easy, the precursor alone first goes on depositing at 575 °C in rev-vdW-DF2. Only bare C atoms and chains become graphite, so any other fragments can jam the face, and delay that by over 100 K.", "rev-vdW-DF2": 0.0, "r²SCAN+rVV10": 0.0, "optB88-vdW": 0.0, "RPBE": 0.0}, {"member": "SiH3Cl", "note": "The precursor's carbon has no sink in the model's main runs, so any that stays shuts the face, and limits the growth by assumption. A lack of deposition by the precursor alone, or a window's upper end, is therefore no sign that it's stable. In the other limit, if its carbon can also become graphite with no barrier, which may be too easy, the precursor alone first goes on depositing at 575 °C in rev-vdW-DF2. Only bare C atoms and chains become graphite, so any other fragments can jam the face, and delay that by over 100 K.", "rev-vdW-DF2": 0.0, "r²SCAN+rVV10": 0.0, "optB88-vdW": 0.0, "RPBE": 0.0}, {"member": "SiH3N(CH3)2", "note": "The precursor's carbon has no sink in the model's main runs, so any that stays shuts the face, and limits the growth by assumption. A lack of deposition by the precursor alone, or a window's upper end, is therefore no sign that it's stable. In the other limit, if its carbon can also become graphite with no barrier, which may be too easy, the precursor alone first goes on depositing at 575 °C in rev-vdW-DF2. Only bare C atoms and chains become graphite, so any other fragments can jam the face, and delay that by over 100 K.", "rev-vdW-DF2": 0.0, "r²SCAN+rVV10": 0.0, "optB88-vdW": 0.0, "RPBE": 0.0}, {"member": "SiH4", "note": "The precursor's carbon has no sink in the model's main runs, so any that stays shuts the face, and limits the growth by assumption. A lack of deposition by the precursor alone, or a window's upper end, is therefore no sign that it's stable. In the other limit, if its carbon can also become graphite with no barrier, which may be too easy, the precursor alone first goes on depositing at 575 °C in rev-vdW-DF2. Only bare C atoms and chains become graphite, so any other fragments can jam the face, and delay that by over 100 K.", "rev-vdW-DF2": 0.0, "r²SCAN+rVV10": 0.0, "optB88-vdW": 0.0, "RPBE": 0.0}, {"member": "SiH4 and then H2", "note": "The precursor's carbon has no sink in the model's main runs, so any that stays shuts the face, and limits the growth by assumption. A lack of deposition by the precursor alone, or a window's upper end, is therefore no sign that it's stable. In the other limit, if its carbon can also become graphite with no barrier, which may be too easy, the precursor alone first goes on depositing at 575 °C in rev-vdW-DF2. Only bare C atoms and chains become graphite, so any other fragments can jam the face, and delay that by over 100 K.", "rev-vdW-DF2": 0.0, "r²SCAN+rVV10": 0.0, "optB88-vdW": 0.0, "RPBE": 0.0}, {"member": "SiHCl3 and then H2", "note": "At 550 to 600 °C in rev-vdW-DF2; 650 °C in r²SCAN+rVV10; 550 °C in optB88-vdW the deposit's ratio of Si to Hf is over an eighth off 1, so some or all of it is another silicide or the metal, though it counts as HfSi. The precursor's carbon has no sink in the model's main runs, so any that stays shuts the face, and limits the growth by assumption. A lack of deposition by the precursor alone, or a window's upper end, is therefore no sign that it's stable. In the other limit, if its carbon can also become graphite with no barrier, which may be too easy, the precursor alone first goes on depositing at 575 °C in rev-vdW-DF2. Only bare C atoms and chains become graphite, so any other fragments can jam the face, and delay that by over 100 K. ", "rev-vdW-DF2": 0.0, "r²SCAN+rVV10": 0.0, "optB88-vdW": 0.0, "RPBE": 0.0}], "agreement": {"margin": 25.0, "all methods but RPBE": {"on_each_member's_sign": {"agree": 0, "disagree": 0, "too_close_to_tell": 12}, "on_each_pair's_order": {"agree": 0, "disagree": 0, "too_close_to_tell": 66}}, "all methods": {"on_each_member's_sign": {"agree": 0, "disagree": 0, "too_close_to_tell": 12}, "on_each_pair's_order": {"agree": 0, "disagree": 0, "too_close_to_tell": 66}}, "r²SCAN+rVV10 against rev-vdW-DF2": {"on_each_member's_sign": {"agree": 0, "disagree": 0, "too_close_to_tell": 12}, "on_each_pair's_order": {"agree": 0, "disagree": 0, "too_close_to_tell": 66}, "mean_difference": 0.0, "mean_absolute_difference_as_percent_of_the_mean_size": null, "mean_absolute_difference_in_changes_between_members_as_percent_of_their_mean_size": null}, "optB88-vdW against rev-vdW-DF2": {"on_each_member's_sign": {"agree": 0, "disagree": 0, "too_close_to_tell": 12}, "on_each_pair's_order": {"agree": 0, "disagree": 0, "too_close_to_tell": 66}, "mean_difference": 0.0, "mean_absolute_difference_as_percent_of_the_mean_size": null, "mean_absolute_difference_in_changes_between_members_as_percent_of_their_mean_size": null}, "RPBE against rev-vdW-DF2": {"on_each_member's_sign": {"agree": 0, "disagree": 0, "too_close_to_tell": 12}, "on_each_pair's_order": {"agree": 0, "disagree": 0, "too_close_to_tell": 66}, "mean_difference": 0.0, "mean_absolute_difference_as_percent_of_the_mean_size": null, "mean_absolute_difference_in_changes_between_members_as_percent_of_their_mean_size": null}}}]}